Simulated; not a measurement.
{"material": "amorphous Ge₁₉As₁₄Se₃₄.₈Te₃₂.₂", "family": "chalcogenide glasses", "design": {"Ge": 19, "As": 14, "Sb": 0, "Si": 0, "Ga": 0, "chalcogens": {"Se": 52, "Te": 48}}, "nominal_atomic_percent": {"Ge": 19, "As": 14, "Se": 34.84, "Te": 32.16}, "method": "One small cell of this glass, which a learned potential quenched from the melt. r²SCAN-D3 in the DFT code relaxed the atoms without spin, in a cell whose volume the potential had set, and HSE06 was run on the result. A gap lies between a cell's highest filled and lowest empty levels at Γ. The gap without tail states leaves about four orbitals per hundred atoms out of each band. The formation energy is from the elements' crystals, with no correction. The quench is many orders of magnitude faster than any real melt's, and the glass has no hydrogen or pores, so a deposited film may be denser or lighter. This composition may crystallise or unmix when it is really melted. In tests r²SCAN-D3 lowered the potential's resting cells by 20 to 75 meV/atom, so the potential's structures are approximate.", "check_against_measurements": "None of these values has been checked against measurements.", "atoms_in_the_cell": {"As": 12, "Ge": 15, "Se": 28, "Te": 26}, "shows_crystalline_order": false, "formation_energy_ev_per_atom": -0.041, "r2scan_gap_ev": 0.798, "r2scan_gap_without_tail_states_ev": 1.344, "hse06_gap_ev": 1.148, "hse06_gap_without_tail_states_ev": 1.783, "relaxation": {"converged": true, "steps": 13, "energy_change_ev": -2.449, "largest_force_left_ev_per_angstrom": 0.042}, "structure_from_the_learned_potential": {"cubic_cell_side_angstrom": 13.886, "positions_angstrom": {"As": [[11.859, 10.747, 9.398], [0.183, 2.137, 11.189], [6.2, 9.206, 12.793], [3.755, 11.594, 3.387], [10.656, 1.364, 5.94], [3.249, 7.742, 10.269], [2.596, 9.516, 2.778], [2.896, 12.889, 1.436], [6.614, 13.363, 3.736], [11.693, 5.682, 9.263], [1.662, 0.365, 3.178], [11.02, 0.469, 3.662]], "Ge": [[6.108, 5.946, 0.658], [13.423, 0.673, 0.417], [6.416, 12.443, 11.158], [9.889, 12.194, 4.061], [13.629, 6.733, 2.563], [8.709, 6.742, 7.931], [10.935, 12.003, 0.596], [1.29, 10.111, 8.201], [3.157, 5.865, 3.267], [6.743, 5.127, 4.482], [10.841, 5.499, 13.88], [11.804, 8.539, 13.864], [12.999, 3.116, 7.957], [3.608, 10.121, 10.773], [5.403, 5.182, 11.086]], "Se": [[4.897, 13.748, 5.434], [1.68, 11.707, 6.47], [13.073, 8.977, 8.25], [2.21, 3.339, 11.797], [11.496, 10.56, 12.668], [10.877, 6.375, 7.063], [9.548, 10.096, 9.085], [1.75, 6.186, 1.366], [7.508, 11.296, 12.95], [9.342, 11.014, 2.073], [5.509, 10.898, 9.575], [10.951, 3.346, 9.138], [11.515, 2.013, 13.836], [12.515, 2.861, 5.631], [0.939, 2.095, 1.713], [8.052, 12.598, 5.493], [13.025, 12.533, 1.64], [5.194, 4.591, 2.584], [12.971, 8.977, 2.013], [3.978, 10.115, 13.117], [5.586, 7.248, 9.931], [0.082, 5.193, 8.563], [9.722, 7.612, 0.558], [4.27, 5.698, 13.107], [6.024, 11.148, 2.846], [1.611, 11.281, 10.251], [6.419, 8.27, 1.153], [0.551, 0.007, 12.262]], "Te": [[2.919, 8.155, 7.727], [11.342, 10.62, 5.511], [8.026, 4.183, 0.142], [4.969, 0.481, 0.79], [12.899, 6.666, 12.484], [4.068, 8.056, 4.329], [10.387, 13.542, 10.754], [0.118, 6.778, 5.145], [11.701, 12.559, 7.412], [7.487, 4.325, 8.013], [8.949, 1.727, 2.642], [3.609, 1.76, 4.333], [7.807, 4.209, 11.252], [7.413, 8.461, 6.457], [7.96, 0.015, 9.61], [11.819, 4.885, 2.415], [8.198, 7.27, 4.15], [9.615, 0.267, 13.471], [9.158, 7.897, 10.274], [0.601, 1.184, 8.773], [3.681, 3.717, 9.731], [4.558, 0.21, 11.963], [8.369, 3.077, 5.033], [5.201, 5.1, 6.591], [1.764, 4.576, 5.049], [0.694, 10.402, 4.492]]}}, "structure_relaxed_by_dft": {"cubic_cell_side_angstrom": 13.886, "positions_angstrom": {"As": [[12.059, 10.414, 9.554], [0.286, 2.214, 11.319], [6.024, 8.971, 12.701], [3.659, 11.731, 3.355], [10.596, 1.505, 6.288], [3.087, 7.61, 9.929], [2.585, 9.668, 2.62], [3.0, 12.905, 1.22], [6.61, 13.374, 4.06], [11.813, 6.106, 9.28], [1.988, 0.464, 2.97], [11.219, 0.715, 4.008]], "Ge": [[5.688, 6.032, 0.645], [13.474, 0.855, 0.56], [6.43, 12.087, 11.173], [10.098, 12.416, 4.325], [13.344, 6.567, 2.646], [8.751, 6.812, 7.964], [11.109, 12.111, 0.761], [1.367, 10.098, 7.867], [2.893, 6.055, 3.235], [7.342, 4.889, 3.89], [10.739, 5.464, 13.455], [11.648, 8.5, 0.126], [12.88, 3.321, 8.256], [3.621, 9.932, 10.526], [5.215, 5.12, 10.977]], "Se": [[4.889, 0.155, 5.637], [1.505, 11.726, 6.153], [13.19, 8.885, 8.063], [2.595, 2.656, 11.934], [11.678, 10.623, 12.931], [10.888, 6.439, 7.043], [9.696, 9.898, 9.31], [1.461, 6.414, 1.35], [7.479, 10.911, 12.944], [9.479, 11.307, 2.282], [5.647, 10.651, 9.428], [11.047, 3.772, 9.708], [11.518, 2.222, 0.324], [12.313, 3.136, 5.962], [1.113, 2.289, 1.643], [8.166, 12.549, 5.695], [13.107, 12.782, 1.871], [4.742, 4.774, 2.433], [12.362, 8.74, 2.407], [3.845, 10.015, 12.88], [5.398, 7.043, 9.62], [0.165, 5.325, 8.633], [9.509, 7.557, 0.204], [4.014, 5.826, 12.889], [5.948, 11.147, 3.261], [1.774, 11.308, 9.891], [6.08, 8.328, 1.148], [0.178, 0.01, 12.306]], "Te": [[3.049, 8.217, 7.389], [11.355, 10.601, 5.68], [7.675, 4.367, 0.408], [5.056, 0.403, 0.448], [13.058, 6.888, 12.64], [4.061, 8.174, 4.155], [10.556, 13.496, 10.56], [0.045, 6.625, 5.167], [11.81, 12.355, 7.763], [7.576, 4.372, 7.947], [9.14, 1.742, 2.782], [4.041, 1.848, 3.949], [7.684, 4.428, 11.41], [7.486, 8.368, 6.319], [7.916, 0.079, 10.099], [11.623, 4.709, 2.13], [8.627, 7.248, 4.121], [10.002, 0.27, 13.29], [9.025, 7.67, 10.45], [0.436, 1.266, 8.892], [3.611, 3.481, 9.74], [4.498, 13.775, 11.714], [8.359, 2.657, 5.334], [5.656, 4.923, 6.066], [1.763, 4.491, 4.967], [0.528, 10.395, 4.184]]}}, "run_times": ["a learned potential's quench at 0.5 K/ps in LAMMPS, 4 melts to a run, 4 runs (399 to 401 atoms): 6,131 to 7,437 s each on 4 vCPUs (AMD EPYC).", "a learned potential's quench of 6 small cells in LAMMPS (81 atoms): 298 s on 4 vCPUs (AMD EPYC).", "r²SCAN-D3 relaxation, 6 runs (77 to 81 atoms): 130 to 451 s each on 16 vCPUs (AMD EPYC, Intel Xeon).", "r²SCAN-D3 single point, 6 runs (77 to 81 atoms): 10 to 27 s each on 16 vCPUs (AMD EPYC, Intel Xeon).", "HSE06 single point, 6 runs (77 to 81 atoms): 28 to 86 s each on 16 vCPUs (AMD EPYC, Intel Xeon)."]}